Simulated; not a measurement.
{"material": "P4₂/mnm MgH₂(110) on C2/c Ba₂ZnO₃(010)", "family": "junctions of semiconductors and insulators", "design": {"substrate": "Ba2ZnO3", "film": "MgH2", "fit": 1}, "method": "One abrupt interface between two stoichiometric slabs in vacuum, at 0 K, with the film strained to the substrate. Indices are on the axes of each space group's standard setting. Each crystal was relaxed beforehand in r²SCAN+rVV10 in VASP. The learned potential PET-MAD ranked its faces and endings, and with D3 chose the arrangement, and but for magnetic metals and some other magnets set the film's thinning and inner displacements and each slab's far face, which DFT holds as they are. r²SCAN+rVV10 in our DFT code (PAW, 480 eV, dipole correction) relaxed up to 6 Å on each side of the interface, and the same atoms of each slab alone, for up to three pairs of endings. The values are those of the pair with the highest work of separation less the cost of its two cuts, which is the potential's less what the bare slabs gain in DFT. Band edges are those of the unstrained bulk crystals in HSE06, plus any spin–orbit shift from r²SCAN in VASP, lined up by the atoms' potentials in each slab's middle, and followed to the interface along any field there.", "check_against_measurements": {"summary": "The valence offsets were compared with published measurements on 103 pairs, whatever face was measured, and the conduction offsets on 40, many of them derived from measured gaps. They were 0.91 and 0.93 eV off (root mean square). Half of the valence offsets were within 0.38 eV, but 19 missed by over 1 eV, and the worst by 3.9 eV. Sorted afterwards, those with a face that is said to be made neutral by a partly filled plane, or with a warning of a field, did no better than predicting no change, and those with a gap of over 6 eV were about 1.2 eV off. The work and the dipole are unchecked. About a fifth of the library was added after this comparison: most of its magnets, ordered alloys and semimetals, every crystal of over 24 atoms, and those with Pr, Nd or a noble gas.", "properties": {"valence offset": {"bar": "missed, with a mean error in a change of 0.92 eV, against a bar of 0.35 and 1.76 for predicting no change", "least_change_taken_as_resolved": "0.95 eV"}, "conduction offset": {"bar": "missed, with a mean error in a change of 0.70 eV, against a bar of 0.35 and 1.42 for predicting no change", "least_change_taken_as_resolved": "0.95 eV"}}}, "known_limit": "Our DFT code often warns that a k-mesh, which is shifted off Γ, lacks the crystal's symmetry. For 107 bulk crystals with that warning, the HSE06 gaps were within 0.1 eV of VASP's. Its effect on the slabs is untested.", "warnings": ["Nothing tests how far the two crystals would react in time, or whether this interface could be grown. Other faces, endings or oxygen contents can give very different values."], "caution": "Some of these results are doubtful; see the notes after them.", "substrate": {"formula": "Ba2ZnO3", "space_group": "C2/c", "lattice_lengths_A": [5.803, 11.328, 12.557], "face": "(010)", "cells_in_the_ending": 1, "outer_planes_before_relaxing": "Ba₂, O₂ at 0.4 Å, Ba₂O₃ at 1.2 Å, Zn₄O₂ at 2.3 Å", "on_the_relaxed_bare_face": "each element's outermost atom lies at a depth of 0.0 Å for Ba, 0.3 Å for O and 2.2 Å for Zn", "hse06_gap_eV": 4.47, "r2scan_rvv10_gap_without_spin_orbit_coupling_eV": 3.44, "spin_orbit_coupling_included": true, "bare_ionisation_energy_eV": 3.57, "bare_electron_affinity_eV": -0.9}, "film": {"formula": "MgH2", "space_group": "P4_2/mnm", "lattice_lengths_A": [4.468, 4.468, 2.988], "face": "(110)", "cells_in_the_ending": 1, "outer_planes_before_relaxing": "H, Mg₂H₂ at 1.2 Å, H at 2.5 Å", "on_the_relaxed_bare_face": "each element's outermost atom lies at a depth of 0.0 Å for H and 1.1 Å for Mg", "note": "The lattice lengths are the unstrained crystal's, and the bare levels the strained film's.", "hse06_gap_eV": 4.88, "r2scan_rvv10_gap_without_spin_orbit_coupling_eV": 4.37, "spin_orbit_coupling_included": false, "bare_ionisation_energy_eV": 7.23, "bare_electron_affinity_eV": 2.35}, "fit": "4 cells of MgH₂(110) on 1 of Ba₂ZnO₃(010), with [001] along [100], in 72.7 Å² and 240 atoms; the film is strained by +1.4% and −5.0% in the plane and +1.0% along its normal", "values": {"valence_offset_eV": -3.2, "conduction_offset_eV": -2.79, "work_of_separation_J_per_m2": 0.3, "shortest_distance_across_A": 2.94, "interface_dipole_eV": 0.46, "alignment": "staggered (type II), with the lower conduction edge in MgH₂ and the higher valence edge in Ba₂ZnO₃"}, "standard_errors": {}, "definitions": {"valence_offset_eV": "The film's valence edge less the substrate's.", "conduction_offset_eV": "The film's conduction edge less the substrate's.", "work_of_separation_J_per_m2": "The energy to part the interface into two relaxed slabs, with the film still strained.", "shortest_distance_across_A": "The shortest distance between an atom of the substrate and one of the film.", "interface_dipole_eV": "How far joining raises the film's levels against the substrate's, from where a common vacuum level puts them."}, "search": ["the learned potential PET-MAD, with D3's dispersion, relaxed 32 placings, and has a work of separation of 0.51 J/m² for this one", "Ba₂ZnO₃ ends, before relaxing and in one cell of its face, in Ba₂, O₂ at 0.4 Å, Ba₂O₃ at 1.2 Å, Zn₄O₂ at 2.3 Å", "MgH₂ ends, before relaxing and in one cell of its face, in H, Mg₂H₂ at 1.2 Å, H at 2.5 Å"], "other_endings": [], "bonding": "shortest distance across 2.94 Å (H–Ba, the film's atom first); contacts within 1.17 times their covalent radii and 0.7 Å of both atoms' shortest: Mg–Ba 5.5 per nm² at 3.60–3.92 Å", "structure": {"cell_A": [[5.803, 0.0, 0.0], [0.759, 12.534, 0.0], [0.0, 0.0, 56.0]], "symbols": "Ba Ba O O Ba Ba O O O O Zn Zn Zn Zn O O O O Ba Ba O O Ba Ba Ba Ba O O Ba Ba O O O O Zn Zn Zn Zn O O O O Ba Ba O O Ba Ba Ba Ba O O Ba Ba O O O O Zn Zn Zn Zn O O O O Ba Ba O O Ba Ba Ba Ba O O Ba Ba O O O O Zn Zn Zn Zn O O O O Ba Ba O O Ba Ba H Mg Mg H H H H Mg Mg H H H H Mg Mg H H H H Mg Mg H H H H Mg Mg H H H H Mg Mg H H H H Mg Mg H H H H Mg Mg H H H H Mg Mg H H H H Mg Mg H H H H Mg Mg H H H H Mg Mg H H H H Mg Mg H H H H Mg Mg H H H H Mg Mg H H H H Mg Mg H H H H Mg Mg H H H H Mg Mg H H H H Mg Mg H H H H Mg Mg H H H H Mg Mg H H H H Mg Mg H H H H Mg Mg H H H H Mg Mg H H H", "substrate_atoms": 96, "positions_from_the_learned_potential_A": [[4.8, 8.13, 7.08], [2.13, 10.67, 7.07], [5.46, 10.81, 7.39], [1.47, 7.99, 7.39], [4.39, 0.98, 8.03], [1.78, 5.28, 8.03], [4.56, 5.95, 8.24], [1.62, 0.32, 8.24], [5.99, 3.13, 8.47], [3.47, 9.4, 9.2], [5.12, 10.5, 9.3], [1.83, 8.3, 9.3], [1.49, 1.99, 9.29], [4.68, 4.27, 9.29], [3.09, 3.13, 9.32], [0.57, 9.4, 10.41], [1.91, 6.65, 10.34], [5.03, 12.15, 10.35], [2.2, 11.62, 10.54], [4.74, 7.18, 10.54], [1.23, 1.63, 11.27], [4.94, 4.63, 11.26], [1.79, 4.32, 11.59], [4.4, 1.94, 11.59], [1.84, 8.18, 12.66], [5.1, 10.62, 12.66], [2.5, 10.87, 13.04], [4.44, 7.93, 13.04], [1.46, 0.94, 13.81], [4.72, 5.32, 13.81], [1.68, 5.84, 13.86], [4.51, 0.43, 13.86], [3.09, 3.13, 13.91], [0.57, 9.4, 14.95], [2.21, 10.49, 14.96], [4.73, 8.31, 14.96], [4.35, 2.05, 15.0], [1.83, 4.22, 15.0], [5.99, 3.13, 15.02], [3.47, 9.4, 16.06], [4.89, 6.7, 16.1], [2.06, 12.1, 16.1], [5.1, 11.59, 16.16], [1.84, 7.21, 16.16], [4.06, 1.67, 16.92], [2.12, 4.6, 16.92], [4.72, 4.35, 17.31], [1.46, 1.91, 17.31], [4.74, 8.18, 18.32], [2.2, 10.62, 18.32], [5.4, 10.87, 18.71], [1.54, 7.93, 18.71], [4.36, 0.94, 19.47], [1.82, 5.32, 19.47], [4.58, 5.84, 19.53], [1.61, 0.43, 19.53], [5.99, 3.13, 19.57], [3.47, 9.4, 20.61], [5.11, 10.49, 20.62], [1.83, 8.31, 20.62], [1.45, 2.05, 20.67], [4.73, 4.22, 20.67], [3.09, 3.13, 20.68], [0.57, 9.4, 21.72], [1.98, 6.7, 21.76], [4.96, 12.1, 21.76], [2.2, 11.59, 21.82], [4.74, 7.21, 21.82], [1.16, 1.67, 22.58], [5.02, 4.6, 22.58], [1.82, 4.35, 22.97], [4.36, 1.91, 22.97], [1.86, 8.2, 24.1], [5.08, 10.59, 24.1], [2.45, 10.86, 24.36], [4.5, 7.94, 24.37], [1.47, 0.9, 25.09], [4.72, 5.37, 25.1], [1.76, 5.88, 25.24], [4.43, 0.39, 25.25], [3.1, 3.13, 25.14], [0.57, 9.4, 26.31], [2.19, 10.51, 26.38], [4.76, 8.29, 26.39], [4.36, 2.05, 26.28], [1.84, 4.21, 26.28], [0.2, 3.13, 26.25], [3.47, 9.4, 27.31], [4.92, 6.6, 27.34], [2.08, 12.2, 27.34], [5.07, 11.62, 27.7], [1.85, 7.18, 27.7], [4.04, 1.76, 28.18], [2.17, 4.51, 28.16], [4.67, 4.45, 28.51], [1.53, 1.82, 28.5], [3.5, 9.4, 48.93], [3.32, 6.27, 47.43], [4.96, 9.4, 47.8], [4.81, 7.45, 47.68], [4.72, 5.08, 47.68], [3.5, 9.4, 46.38], [3.31, 6.27, 45.59], [3.5, 9.4, 44.46], [4.76, 6.27, 44.34], [4.61, 4.37, 44.37], [4.91, 8.16, 44.38], [3.31, 6.27, 43.14], [3.5, 9.4, 42.46], [3.31, 6.27, 41.21], [4.95, 9.41, 41.21], [4.8, 7.51, 41.21], [4.72, 5.04, 41.21], [3.5, 9.4, 39.95], [3.31, 6.27, 39.27], [3.5, 9.41, 38.02], [4.76, 6.27, 38.02], [4.61, 4.37, 38.02], [4.91, 8.17, 38.02], [3.31, 6.27, 36.76], [3.5, 9.4, 36.08], [3.31, 6.27, 34.82], [4.94, 9.4, 34.88], [4.79, 7.51, 34.79], [4.72, 5.02, 34.8], [3.5, 9.4, 33.53], [3.3, 6.27, 32.85], [3.5, 9.4, 31.64], [4.77, 6.32, 31.57], [4.63, 4.31, 31.45], [4.92, 8.22, 31.44], [3.35, 6.24, 30.35], [3.12, 3.13, 48.93], [2.94, 0.0, 47.43], [4.58, 3.13, 47.8], [4.43, 1.18, 47.68], [5.1, 11.35, 47.68], [3.12, 3.13, 46.38], [2.93, 0.0, 45.59], [3.12, 3.13, 44.46], [5.14, 12.53, 44.34], [4.99, 10.64, 44.37], [4.54, 1.89, 44.38], [2.93, 0.0, 43.14], [3.12, 3.14, 42.46], [2.93, 0.01, 41.21], [4.57, 3.14, 41.21], [4.42, 1.24, 41.21], [5.1, 11.3, 41.21], [3.12, 3.14, 39.95], [2.93, 0.0, 39.27], [3.12, 3.14, 38.02], [4.38, 0.0, 38.02], [4.99, 10.64, 38.02], [4.53, 1.9, 38.02], [2.93, 0.0, 36.76], [3.12, 3.14, 36.08], [3.69, 12.53, 34.82], [4.56, 3.13, 34.94], [4.42, 1.24, 34.8], [5.1, 11.29, 34.81], [3.12, 3.14, 33.65], [3.69, 12.53, 32.85], [3.12, 3.13, 31.84], [4.37, 0.06, 31.49], [5.0, 10.61, 31.36], [4.54, 1.96, 31.62], [2.89, 0.01, 30.34], [0.6, 9.4, 48.93], [0.41, 6.27, 47.43], [2.05, 9.4, 47.8], [1.91, 7.45, 47.68], [1.82, 5.08, 47.68], [0.6, 9.4, 46.38], [0.41, 6.27, 45.59], [0.6, 9.4, 44.46], [1.86, 6.27, 44.34], [1.7, 4.37, 44.37], [2.01, 8.16, 44.38], [0.41, 6.27, 43.14], [0.6, 9.4, 42.46], [0.41, 6.27, 41.21], [2.05, 9.41, 41.21], [1.89, 7.51, 41.21], [1.82, 5.04, 41.21], [0.6, 9.4, 39.95], [0.41, 6.27, 39.27], [0.6, 9.41, 38.02], [1.86, 6.27, 38.02], [1.71, 4.37, 38.02], [2.01, 8.17, 38.02], [0.41, 6.27, 36.76], [0.6, 9.4, 36.08], [0.41, 6.27, 34.83], [2.05, 9.4, 34.87], [1.89, 7.51, 34.81], [1.82, 5.02, 34.8], [0.6, 9.4, 33.59], [0.42, 6.28, 32.85], [0.6, 9.4, 31.76], [1.87, 6.21, 31.49], [1.7, 4.3, 31.61], [1.99, 8.19, 31.37], [0.39, 6.19, 30.34], [0.22, 3.13, 48.93], [0.03, 0.0, 47.43], [1.67, 3.13, 47.8], [1.53, 1.18, 47.68], [2.2, 11.35, 47.68], [0.22, 3.13, 46.38], [0.03, 0.0, 45.59], [0.22, 3.13, 44.46], [2.24, 12.53, 44.34], [2.08, 10.64, 44.37], [1.63, 1.89, 44.38], [0.03, 0.0, 43.14], [0.22, 3.14, 42.46], [0.03, 0.01, 41.21], [1.67, 3.14, 41.21], [1.52, 1.24, 41.21], [2.2, 11.3, 41.21], [0.22, 3.14, 39.95], [0.03, 0.0, 39.27], [0.22, 3.14, 38.02], [1.48, 0.0, 38.02], [2.08, 10.64, 38.02], [1.63, 1.9, 38.02], [0.03, 0.0, 36.76], [0.22, 3.14, 36.08], [0.79, 12.53, 34.83], [1.67, 3.13, 34.94], [1.52, 1.24, 34.8], [2.2, 11.29, 34.8], [0.22, 3.14, 33.72], [0.77, 12.51, 32.85], [0.22, 3.13, 31.96], [2.23, 12.47, 31.57], [2.08, 10.57, 31.44], [1.6, 1.95, 31.45], [0.04, 0.06, 30.34]], "relaxed_positions_A": [[4.8, 8.13, 7.08], [2.13, 10.67, 7.07], [5.46, 10.81, 7.39], [1.47, 7.99, 7.39], [4.39, 0.98, 8.03], [1.78, 5.28, 8.03], [4.56, 5.95, 8.24], [1.62, 0.32, 8.24], [5.99, 3.13, 8.47], [3.47, 9.4, 9.2], [5.12, 10.5, 9.3], [1.83, 8.3, 9.3], [1.49, 1.99, 9.29], [4.68, 4.27, 9.29], [3.09, 3.13, 9.32], [0.57, 9.4, 10.41], [1.91, 6.65, 10.34], [5.03, 12.15, 10.35], [2.2, 11.62, 10.54], [4.74, 7.18, 10.54], [1.23, 1.63, 11.27], [4.94, 4.63, 11.26], [1.79, 4.32, 11.59], [4.4, 1.94, 11.59], [1.84, 8.18, 12.66], [5.1, 10.62, 12.66], [2.5, 10.87, 13.04], [4.44, 7.93, 13.04], [1.46, 0.94, 13.81], [4.72, 5.32, 13.81], [1.68, 5.84, 13.86], [4.51, 0.43, 13.86], [3.09, 3.13, 13.91], [0.57, 9.4, 14.95], [2.21, 10.49, 14.96], [4.73, 8.31, 14.96], [4.35, 2.05, 15.0], [1.83, 4.22, 15.0], [5.99, 3.13, 15.02], [3.47, 9.4, 16.06], [4.89, 6.7, 16.1], [2.06, 12.1, 16.1], [5.1, 11.59, 16.16], [1.84, 7.21, 16.16], [4.06, 1.67, 16.92], [2.12, 4.6, 16.92], [4.72, 4.35, 17.31], [1.46, 1.91, 17.31], [4.74, 8.18, 18.32], [2.2, 10.62, 18.32], [5.4, 10.87, 18.71], [1.54, 7.93, 18.71], [4.36, 0.94, 19.47], [1.82, 5.32, 19.47], [4.58, 5.84, 19.53], [1.61, 0.43, 19.53], [5.99, 3.13, 19.57], [3.47, 9.4, 20.61], [5.11, 10.49, 20.62], [1.83, 8.31, 20.62], [1.45, 2.05, 20.67], [4.73, 4.22, 20.67], [3.09, 3.13, 20.68], [0.57, 9.4, 21.72], [1.98, 6.7, 21.76], [4.96, 12.1, 21.76], [2.2, 11.59, 21.82], [4.74, 7.21, 21.82], [1.16, 1.67, 22.58], [5.02, 4.6, 22.58], [1.82, 4.35, 22.97], [4.36, 1.91, 22.97], [1.86, 8.21, 24.04], [5.08, 10.59, 24.04], [2.46, 10.86, 24.37], [4.48, 7.94, 24.37], [1.47, 0.9, 25.07], [4.71, 5.37, 25.07], [1.77, 5.88, 25.3], [4.42, 0.38, 25.3], [3.09, 3.13, 25.23], [0.57, 9.41, 26.3], [2.2, 10.5, 26.36], [4.75, 8.3, 26.36], [4.35, 2.05, 26.35], [1.84, 4.22, 26.34], [0.19, 3.13, 26.33], [3.47, 9.4, 27.33], [4.9, 6.62, 27.34], [2.07, 12.19, 27.34], [5.09, 11.6, 27.61], [1.84, 7.2, 27.61], [4.08, 1.79, 28.29], [2.11, 4.48, 28.28], [4.69, 4.47, 28.46], [1.5, 1.8, 28.46], [3.5, 9.39, 48.92], [3.31, 6.26, 47.43], [4.95, 9.39, 47.8], [4.81, 7.44, 47.67], [4.72, 5.07, 47.67], [3.5, 9.39, 46.37], [3.31, 6.26, 45.58], [3.5, 9.39, 44.45], [4.76, 6.26, 44.33], [4.6, 4.37, 44.37], [4.91, 8.15, 44.37], [3.31, 6.27, 43.14], [3.5, 9.4, 42.46], [3.31, 6.27, 41.2], [4.95, 9.4, 41.2], [4.8, 7.5, 41.2], [4.72, 5.03, 41.2], [3.5, 9.4, 39.95], [3.31, 6.27, 39.26], [3.5, 9.4, 38.01], [4.76, 6.27, 38.01], [4.61, 4.37, 38.01], [4.91, 8.17, 38.01], [3.31, 6.27, 36.76], [3.5, 9.4, 36.07], [3.31, 6.27, 34.78], [4.94, 9.4, 34.85], [4.8, 7.51, 34.82], [4.72, 5.03, 34.82], [3.5, 9.4, 33.54], [3.3, 6.27, 32.85], [3.5, 9.4, 31.62], [4.77, 6.33, 31.54], [4.63, 4.32, 31.44], [4.92, 8.22, 31.52], [3.37, 6.3, 30.34], [3.12, 3.12, 48.92], [2.94, -0.01, 47.43], [4.58, 3.13, 47.8], [4.43, 1.18, 47.67], [5.1, 11.34, 47.67], [3.12, 3.13, 46.37], [2.93, -0.0, 45.58], [3.12, 3.13, 44.45], [5.14, 12.53, 44.33], [4.98, 10.64, 44.37], [4.53, 1.88, 44.37], [2.93, -0.0, 43.14], [3.12, 3.13, 42.46], [2.93, -0.0, 41.2], [4.57, 3.13, 41.2], [4.42, 1.23, 41.2], [5.1, 11.3, 41.2], [3.12, 3.13, 39.95], [2.93, -0.0, 39.26], [3.12, 3.13, 38.01], [4.38, -0.0, 38.01], [4.99, 10.63, 38.01], [4.53, 1.9, 38.01], [2.93, -0.0, 36.76], [3.12, 3.13, 36.07], [3.69, 12.53, 34.78], [4.56, 3.13, 34.88], [4.42, 1.24, 34.83], [5.1, 11.29, 34.83], [3.12, 3.13, 33.57], [3.69, 12.52, 32.85], [3.12, 3.13, 31.68], [4.36, 0.05, 31.4], [5.0, 10.6, 31.41], [4.54, 1.94, 31.64], [2.86, -0.04, 30.34], [0.6, 9.39, 48.92], [0.41, 6.26, 47.43], [2.05, 9.39, 47.8], [1.9, 7.44, 47.67], [1.82, 5.07, 47.67], [0.6, 9.39, 46.37], [0.41, 6.26, 45.58], [0.6, 9.39, 44.45], [1.86, 6.26, 44.33], [1.7, 4.37, 44.37], [2.01, 8.15, 44.37], [0.41, 6.27, 43.14], [0.6, 9.4, 42.46], [0.41, 6.27, 41.2], [2.05, 9.4, 41.2], [1.89, 7.5, 41.2], [1.82, 5.03, 41.2], [0.6, 9.4, 39.95], [0.41, 6.27, 39.26], [0.6, 9.4, 38.01], [1.86, 6.27, 38.01], [1.7, 4.37, 38.01], [2.01, 8.17, 38.01], [0.41, 6.27, 36.76], [0.6, 9.4, 36.07], [0.41, 6.27, 34.78], [2.05, 9.4, 34.85], [1.9, 7.51, 34.83], [1.82, 5.03, 34.83], [0.6, 9.4, 33.59], [0.43, 6.28, 32.85], [0.6, 9.4, 31.74], [1.87, 6.21, 31.4], [1.7, 4.32, 31.64], [1.99, 8.2, 31.41], [0.38, 6.25, 30.33], [0.22, 3.12, 48.92], [0.03, -0.01, 47.43], [1.67, 3.13, 47.8], [1.53, 1.18, 47.67], [2.2, 11.34, 47.67], [0.22, 3.13, 46.37], [0.03, -0.0, 45.58], [0.22, 3.13, 44.45], [2.24, 12.53, 44.33], [2.08, 10.64, 44.37], [1.63, 1.88, 44.37], [0.03, -0.0, 43.14], [0.22, 3.13, 42.46], [0.03, -0.0, 41.2], [1.67, 3.13, 41.2], [1.51, 1.23, 41.2], [2.2, 11.3, 41.2], [0.22, 3.13, 39.95], [0.03, -0.0, 39.26], [0.22, 3.13, 38.01], [1.48, -0.0, 38.01], [2.08, 10.63, 38.01], [1.63, 1.9, 38.01], [0.03, -0.0, 36.76], [0.22, 3.13, 36.07], [0.78, 12.53, 34.78], [1.68, 3.13, 34.88], [1.51, 1.24, 34.82], [2.2, 11.29, 34.82], [0.22, 3.13, 33.65], [0.76, 12.51, 32.85], [0.22, 3.13, 31.84], [2.22, 12.46, 31.54], [2.08, 10.57, 31.52], [1.6, 1.94, 31.45], [0.05, 0.01, 30.33]], "largest_force_eV_per_A": 0.053}, "notes_on_the_results": {"warnings": ["Alone, the slab of Ba₂ZnO₃ has states deep in its gap, as a face that isn't fully reconstructed does. Its bare levels, the dipole and the work may therefore be far from a real surface's, and so may the line-up where the crystals hardly bond."]}, "run_times": ["structure search with the learned potential PET-MAD and D3 (240 atoms): 462 s on 16 vCPUs (AMD EPYC).", "r²SCAN+rVV10 potentials and edges of a bulk crystal in our DFT code, 2 runs (6 to 24 atoms): 4 to 14 s each on 16 vCPUs (AMD EPYC).", "HSE06 band edges of a bulk crystal in our DFT code (24 atoms): 9 s on 60 vCPUs (AMD EPYC).", "HSE06 band edges of a bulk crystal in our DFT code (6 atoms): 4 s on 16 vCPUs (AMD EPYC).", "r²SCAN+rVV10 relaxation of a slab in our DFT code, 3 runs (96 to 240 atoms): 38 to 706 s each on 16 vCPUs (AMD EPYC).", "r²SCAN+rVV10 single point of a slab in our DFT code, 3 runs (96 to 240 atoms): 64 to 242 s each on 16 vCPUs (AMD EPYC, Intel Xeon)."]}